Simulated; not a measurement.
{"material": "I4/mmm WSi₂(001) on P6₃/mmc InGaO₃(10-12)", "family": "metals on semiconductors and insulators", "design": {"substrate": "InGaO3", "film": "WSi2", "fit": 1}, "method": "One abrupt interface between two stoichiometric slabs in vacuum, at 0 K, with the film strained to the substrate. Indices are on the axes of each space group's standard setting. Each crystal was relaxed beforehand in r²SCAN+rVV10 in VASP. The learned potential PET-MAD ranked its faces and endings, and with D3 chose the arrangement, and but for magnetic metals and some other magnets set the film's thinning and inner displacements and each slab's far face, which DFT holds as they are. r²SCAN+rVV10 in our DFT code (PAW, 480 eV, dipole correction) relaxed up to 6 Å on each side of the interface, and the same atoms of each slab alone, for up to three pairs of endings. The values are those of the pair with the highest work of separation less the cost of its two cuts, which is the potential's less what the bare slabs gain in DFT. Band edges are those of the unstrained bulk crystals in HSE06, plus any spin–orbit shift from r²SCAN in VASP, lined up by the atoms' potentials in each slab's middle, and followed to the interface along any field there.", "check_against_measurements": {"summary": "The barriers were compared with published measurements on 249 pairs, whatever face was measured and with a pair's two barriers related by its measured gap, and were 0.45 eV off for electrons and 0.53 for holes (root mean square), with the largest misses on wide gaps. Their differences between two substrates under one metal beat predicting none, though for electrons only narrowly without the gaps of over 5 eV, but those between two metals on one substrate didn't: they were 0.44 eV off against 0.38, though 70% of those measured at 0.2 eV or more had the right sign. The works were compared with those of 62 pairs, mostly from liquid drops on ceramics or glass and then raised by 28% (the median by which the solid metals' calculated surface energies exceed their liquids' measured surface tensions), and were 0.76 J/m² too high on average, most of all on nitrides, SiC and diamond, and their differences were worse than predicting none (1.04 against 0.54 J/m²). The dipole is unchecked. Where two metals' barriers were calculated to differ by 0.65 eV or more, the measured difference was typically a third of that, so a ranking of metals is the calculation's, and may not hold in real contacts. The 25 electron barriers that were calculated at 0.6 eV or less, with 1.5 eV or more for holes, were 0.5 eV too low on average. About a fifth of the library was added after this comparison: most of its magnets, ordered alloys and semimetals, every crystal of over 24 atoms, and those with Pr, Nd or a noble gas. Eleven electron barriers with those metals, seven of them Cr's, were then 0.77 eV off, or 0.43 without Cr on BN, which was 2.2 eV too low. Three more were stopped unfinished.", "properties": {"electron barrier": {"bar": "missed, with an error in a change of substrate of 0.63 eV, against a bar of 0.40 and 1.31 for predicting no change", "least_change_taken_as_resolved": "0.65 eV"}, "hole barrier": {"bar": "missed, with an error in a change of substrate of 0.80 eV, against a bar of 0.40 and 1.71 for predicting no change", "least_change_taken_as_resolved": "0.8 eV"}}, "failed": {"a barrier's change between two metals on one substrate": "an error of 0.44 eV, against a bar of 0.40 and 0.38 for predicting no change", "work of separation": "an error in a change of 1.04 J/m², against a bar of 0.45 and 0.54 for predicting no change"}}, "known_limit": "Against measurements of liquid metals on crystals with a gap, this method's works of separation did worse than predicting no change. They are those of ideal, clean faces, and can be many times the measured ones, above all on diamond, SiC and nitrides.", "warnings": ["Nothing tests how far the two crystals would react in time, or whether this interface could be grown. Other faces, endings or oxygen contents can give very different values."], "caution": "Some of these results are doubtful; see the notes after them.", "substrate": {"formula": "InGaO3", "space_group": "P6_3/mmc", "lattice_lengths_A": [3.322, 3.322, 12.027], "face": "(10-12)", "cells_in_the_ending": 1, "outer_planes_before_relaxing": "O₂, GaO at 0.9 Å, In₂ at 1.3 Å, GaO at 1.7 Å (the cut goes through a plane of O₄, and leaves it partly filled, with O₂)", "on_the_relaxed_bare_face": "each element's outermost atom lies at a depth of 0.0 Å for O, 0.9 Å for Ga and 1.0 Å for In", "hse06_gap_eV": 3.3, "r2scan_rvv10_gap_without_spin_orbit_coupling_eV": 2.19, "spin_orbit_coupling_included": true, "bare_ionisation_energy_eV": 9.22, "bare_electron_affinity_eV": 5.92}, "film": {"formula": "WSi2", "space_group": "I4/mmm", "lattice_lengths_A": [3.204, 3.204, 7.795], "face": "(001)", "cells_in_the_ending": 1, "outer_planes_before_relaxing": "Si, W at 1.3 Å, Si at 2.6 Å", "on_the_relaxed_bare_face": "each element's outermost atom lies at a depth of 0.0 Å for Si and 1.2 Å for W", "note": "The lattice lengths are the unstrained crystal's, and the bare levels the strained film's.", "bare_work_function_eV": 4.59}, "fit": "4 cells of WSi₂(001) on 1 of InGaO₃(10-12), with [100] along [1-210], in 44.3 Å² and 106 atoms; the film is strained by +4.0% and +3.7% in the plane and −1.3% along its normal", "values": {"electron_barrier_eV": -0.72, "hole_barrier_eV": 4.02, "work_of_separation_J_per_m2": 2.15, "shortest_distance_across_A": 1.64, "interface_dipole_eV": -0.61}, "standard_errors": {"electron_barrier_eV": 0.72, "hole_barrier_eV": 0.72, "interface_dipole_eV": 0.72}, "definitions": {"electron_barrier_eV": "The substrate's conduction edge less the Fermi level.", "hole_barrier_eV": "The Fermi level less the substrate's valence edge.", "work_of_separation_J_per_m2": "The energy to part the interface into two relaxed slabs, with the film still strained.", "shortest_distance_across_A": "The shortest distance between an atom of the substrate and one of the film.", "interface_dipole_eV": "How far joining raises the film's levels against the substrate's, from where a common vacuum level puts them.", "standard_errors": "Rough allowances for tied endings, a field in a slab, charge in r²SCAN's bands or a semimetal's gap on the k-mesh. They aren't statistical, and leave out the method's own error."}, "search": ["the learned potential PET-MAD, with D3's dispersion, relaxed 32 placings, and has a work of separation of 2.43 J/m² for this one", "InGaO₃ ends, before relaxing and in one cell of its face, in O₂, GaO at 0.9 Å, In₂ at 1.3 Å, GaO at 1.7 Å (the cut goes through a plane of O₄, and leaves it partly filled, with O₂)", "WSi₂ ends, before relaxing and in one cell of its face, in Si, W at 1.3 Å, Si at 2.6 Å"], "other_endings": [], "bonding": "shortest distance across 1.64 Å (Si–O, the film's atom first); contacts within 1.17 times their covalent radii and 0.7 Å of both atoms' shortest: Si–O 6.8 per nm² at 1.64–1.78 Å, Si–In 2.3 per nm² at 2.69 Å", "structure": {"cell_A": [[3.322, 0.0, 0.0], [0.0, 13.332, 0.0], [0.0, 0.0, 43.2]], "symbols": "O O Ga O In In O Ga O O O O Ga O In In O Ga O O O O Ga O In In O Ga O O O O Ga O In In O Ga O O O O Ga O In In O Ga O O O O Ga O In In O Ga O O O O Ga O In In O Ga O O Si W Si Si W Si Si W Si Si W Si Si W Si Si W Si Si W Si Si W Si Si W Si Si W Si Si W Si Si W Si", "substrate_atoms": 70, "positions_from_the_learned_potential_A": [[1.64, 6.36, 6.8], [1.66, 2.35, 7.08], [0.0, 2.12, 7.74], [3.32, 10.96, 7.57], [3.31, 5.93, 7.84], [1.66, 12.19, 8.22], [3.32, 0.28, 8.4], [0.0, 9.48, 8.69], [3.32, 7.76, 9.26], [0.0, 3.12, 9.38], [1.66, 10.02, 9.45], [1.67, 5.36, 9.36], [1.66, 3.62, 10.18], [1.66, 12.45, 10.37], [1.66, 7.05, 10.63], [0.0, 0.51, 10.66], [1.66, 1.82, 11.07], [1.66, 10.68, 11.23], [1.66, 8.87, 11.92], [1.66, 4.42, 11.96], [0.0, 11.05, 12.02], [3.32, 6.61, 11.96], [3.32, 4.83, 12.83], [0.0, 0.34, 12.85], [0.0, 8.37, 13.26], [1.66, 1.7, 13.26], [3.32, 3.06, 13.67], [0.0, 11.91, 13.69], [0.0, 10.14, 14.54], [0.0, 5.65, 14.56], [1.66, 12.32, 14.56], [1.66, 7.83, 14.58], [1.66, 6.07, 15.42], [1.66, 1.58, 15.45], [1.66, 9.61, 15.86], [0.0, 2.94, 15.86], [1.66, 4.3, 16.27], [1.66, 13.15, 16.29], [1.66, 11.38, 17.13], [1.66, 6.9, 17.15], [0.0, 0.23, 17.15], [3.32, 9.07, 17.18], [3.32, 7.31, 18.02], [0.0, 2.82, 18.04], [0.0, 10.85, 18.45], [1.66, 4.18, 18.45], [3.32, 5.55, 18.86], [0.0, 1.06, 18.88], [0.02, 12.63, 19.72], [0.04, 8.14, 19.76], [1.65, 1.44, 19.81], [1.67, 10.35, 19.87], [1.72, 8.59, 20.59], [1.64, 4.08, 20.7], [1.68, 12.2, 21.02], [0.0, 5.49, 20.98], [1.66, 6.83, 21.42], [1.62, 2.28, 21.5], [1.72, 0.53, 22.4], [1.87, 9.17, 22.56], [3.26, 2.67, 22.41], [0.02, 11.59, 22.32], [0.2, 9.97, 23.24], [3.31, 5.52, 23.19], [0.09, 0.02, 23.77], [1.85, 7.0, 23.54], [0.3, 7.93, 24.55], [3.01, 3.82, 23.83], [1.34, 3.65, 24.68], [0.78, 10.85, 24.71], [0.74, 0.74, 36.4], [2.4, 2.41, 35.22], [0.74, 0.75, 33.96], [2.41, 2.41, 32.68], [0.74, 0.75, 31.42], [2.42, 2.41, 30.12], [0.77, 0.72, 28.86], [2.49, 2.35, 27.6], [0.72, 0.66, 26.33], [0.74, 10.74, 36.4], [2.4, 12.41, 35.22], [0.74, 10.75, 33.96], [2.41, 12.41, 32.68], [0.74, 10.75, 31.42], [2.4, 12.41, 30.14], [0.71, 10.75, 28.87], [2.38, 12.41, 27.63], [0.72, 10.74, 26.35], [0.74, 7.41, 36.4], [2.4, 9.08, 35.22], [0.74, 7.41, 33.96], [2.41, 9.08, 32.68], [0.74, 7.42, 31.42], [2.39, 9.08, 30.14], [0.75, 7.42, 28.81], [2.34, 9.12, 27.64], [0.57, 7.64, 26.28], [0.74, 4.08, 36.4], [2.4, 5.75, 35.22], [0.74, 4.08, 33.96], [2.41, 5.75, 32.68], [0.74, 4.08, 31.42], [2.41, 5.76, 30.1], [0.74, 4.1, 28.84], [2.43, 5.78, 27.51], [0.96, 4.0, 26.37]], "relaxed_positions_A": [[1.64, 6.36, 6.8], [1.66, 2.35, 7.08], [0.0, 2.12, 7.74], [3.32, 10.96, 7.57], [3.31, 5.93, 7.84], [1.66, 12.19, 8.22], [3.32, 0.28, 8.4], [0.0, 9.48, 8.69], [3.32, 7.76, 9.26], [0.0, 3.12, 9.38], [1.66, 10.02, 9.45], [1.67, 5.36, 9.36], [1.66, 3.62, 10.18], [1.66, 12.45, 10.37], [1.66, 7.05, 10.63], [0.0, 0.51, 10.66], [1.66, 1.82, 11.07], [1.66, 10.68, 11.23], [1.66, 8.87, 11.92], [1.66, 4.42, 11.96], [0.0, 11.05, 12.02], [3.32, 6.61, 11.96], [3.32, 4.83, 12.83], [0.0, 0.34, 12.85], [0.0, 8.37, 13.26], [1.66, 1.7, 13.26], [3.32, 3.06, 13.67], [0.0, 11.91, 13.69], [0.0, 10.14, 14.54], [0.0, 5.65, 14.56], [1.66, 12.32, 14.56], [1.66, 7.83, 14.58], [1.66, 6.07, 15.42], [1.66, 1.58, 15.45], [1.66, 9.61, 15.86], [0.0, 2.94, 15.86], [1.66, 4.3, 16.27], [1.66, 13.15, 16.29], [1.66, 11.38, 17.13], [1.66, 6.9, 17.15], [0.0, 0.23, 17.15], [3.32, 9.07, 17.18], [3.32, 7.31, 18.02], [0.0, 2.82, 18.04], [0.0, 10.85, 18.45], [1.66, 4.18, 18.45], [3.32, 5.55, 18.86], [0.0, 1.06, 18.88], [0.0, 12.64, 19.71], [0.04, 8.16, 19.74], [1.65, 1.45, 19.78], [1.67, 10.35, 19.86], [1.71, 8.59, 20.59], [1.63, 4.06, 20.69], [1.67, 12.2, 21.03], [-0.0, 5.47, 20.99], [1.66, 6.83, 21.41], [1.59, 2.28, 21.5], [1.65, 0.54, 22.38], [1.88, 9.15, 22.58], [3.23, 2.68, 22.42], [0.0, 11.6, 22.34], [0.2, 9.99, 23.24], [3.3, 5.49, 23.18], [0.01, 0.07, 23.79], [1.87, 7.0, 23.53], [0.32, 7.82, 24.63], [3.0, 3.81, 23.85], [1.32, 3.66, 24.72], [0.88, 10.75, 24.73], [0.78, 0.73, 36.42], [2.44, 2.4, 35.24], [0.78, 0.73, 33.97], [2.44, 2.4, 32.69], [0.78, 0.74, 31.43], [2.46, 2.39, 30.14], [0.81, 0.71, 28.85], [2.54, 2.37, 27.6], [0.78, 0.63, 26.32], [0.78, 10.73, 36.42], [2.44, 12.4, 35.24], [0.78, 10.73, 33.97], [2.44, 12.4, 32.69], [0.78, 10.74, 31.43], [2.44, 12.41, 30.16], [0.74, 10.75, 28.88], [2.42, 12.39, 27.61], [0.74, 10.75, 26.37], [0.78, 7.4, 36.42], [2.44, 9.07, 35.24], [0.78, 7.4, 33.97], [2.44, 9.07, 32.69], [0.78, 7.4, 31.43], [2.43, 9.07, 30.16], [0.79, 7.41, 28.85], [2.37, 9.09, 27.64], [0.61, 7.55, 26.33], [0.78, 4.06, 36.42], [2.44, 5.73, 35.24], [0.78, 4.07, 33.97], [2.44, 5.74, 32.69], [0.78, 4.07, 31.43], [2.44, 5.74, 30.13], [0.76, 4.07, 28.87], [2.45, 5.76, 27.53], [0.96, 4.01, 26.42]], "largest_force_eV_per_A": 0.074}, "notes_on_the_results": {"warnings": ["Alone, the slab of InGaO₃ has states deep in its gap, as a face that isn't fully reconstructed does. Its bare levels, the dipole and the work may therefore be far from a real surface's, and so may the line-up where the crystals hardly bond.", "The Fermi level has reached r²SCAN's own conduction band, whose carriers hold it back, so the barriers are less sure. The edges are read just behind the relaxed atoms.", "A negative barrier's size isn't reliable, since the edges were corrected after the charge had settled, and the k-mesh misses the band's extremum. It means that there is little or no barrier, and that the other is about the gap.", "The joined cell has rearranged, moving an atom of O in InGaO₃ by 2.2 Å, and another search could end elsewhere.", "The crystals have begun to react or mix, and the values include that. These atoms have lost at least half of their shortest bonds to their own crystal, and are bonded to the other: 1 O of InGaO₃ (from In to Si)."]}, "run_times": ["structure search with the learned potential PET-MAD and D3 (106 atoms): 433 s on 16 vCPUs (AMD EPYC).", "r²SCAN+rVV10 potentials and edges of a bulk crystal in our DFT code (10 atoms): 6 s on 16 vCPUs (AMD EPYC).", "HSE06 band edges of a bulk crystal in our DFT code (10 atoms): 8 s on 16 vCPUs (AMD EPYC).", "r²SCAN+rVV10 relaxation of a slab in our DFT code, 3 runs (36 to 106 atoms): 43 to 255 s each on 16 vCPUs (AMD EPYC, Intel Xeon).", "r²SCAN+rVV10 single point of a slab in our DFT code, 3 runs (36 to 106 atoms): 72 to 470 s each on 16 vCPUs (AMD EPYC, Intel Xeon)."]}